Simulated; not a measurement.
{"formula": "Fr2KH3", "space_group": "Immm", "property": "effective masses", "method": {"name": "r²SCAN+rVV10 without spin–orbit coupling or phonons, as the bare bands' conductivity masses, averaged over each edge's carriers at 300 K", "program": "The DFT code and BoltzTraP2 26.3.1", "known_error": "In our tests against HSE06 with spin–orbit coupling, r²SCAN's mean masses were 8% off for the electrons of 12 semiconductors and 13% off for the holes of nine, which were mostly too light."}, "notes": ["A carrier's mass is the harmonic mean over directions.", "The distance to the next band is the least at one k-point, among the states within 0.1 eV of the edge.", "Spin–orbit coupling on its heavy atoms can change the masses markedly.", "Coordinates of k are in the reciprocal axes of the conventional cell.", "The remaining notes are on the crystal's structure and ground state.", "Nearly all the compounds of Fr from which the hull is built are copies of like elements' compounds, so a missing competing phase is likelier than usual.", "The gap in r²SCAN+rVV10 is typically 20 to 30% too narrow, by our tests."], "structure": {"cell": {"a": 4.271, "b": 6.215, "c": 13.226}, "sites": [["Fr", "4i", 0, 0, 0.3307], ["K", "2a", 0, 0, 0], ["H", "2d", 0.5, 0, 0.5], ["H", "4j", 0.5, 0, 0.1422]], "relaxed_in": "r²SCAN+rVV10", "starting_structure": "a guess, made by putting other elements into another crystal's structure, with its cell estimated from like compounds, by learned potentials and a fit to DFT's volumes"}, "values": {"electron_mass_mₑ": 0.46, "electron_masses_by_direction_mₑ": {"along a": 0.39, "along b": 0.47, "along c": 0.56}, "electron_density_of_states_mass_mₑ": 0.75, "effective_density_of_conduction_states_at_300_K_per_cm3": 1.6e+19, "conduction_bottom_at": "zone-boundary point k = (0.5, 0.5, 0)", "distance_to_the_next_conduction_band_eV": 0.69, "hole_mass_mₑ": 0.86, "hole_masses_by_direction_mₑ": {"along c": 0.63, "along b": 0.86, "along a": 1.4}, "hole_density_of_states_mass_mₑ": 1.4, "effective_density_of_valence_states_at_300_K_per_cm3": 4.3e+19, "valence_top_at": "zone-boundary point k = (0, 0.5, 0.5)", "distance_to_the_next_valence_band_eV": 0.23}, "ground_state": {"method": "r²SCAN+rVV10", "program": "dft", "energy_above_hull_meV_per_atom": 23, "magnetic_order": "none"}, "run_times": {"this_property": ["r²SCAN+rVV10 single point with band energies, 2 runs (6 atoms, 48 k-points): 19 s (bands at 46 k-points) and 49 s (bands at 65 k-points) on 4 vCPUs (Intel Xeon).", "r²SCAN+rVV10 single point with band energies, 4 runs (6 atoms, 48 k-points): from 7 s to 18 s (both of those: bands at 320 k-points) on 16 vCPUs, summing to 48 s.", "BoltzTraP2, band interpolation and Boltzmann transport (6 atoms, 4 bands, 580 irreducible k-points): 22 s on 4 vCPUs (Intel Xeon).", "Together these used 19 vCPU-minutes."]}}